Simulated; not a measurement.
{"formula": "Ba2LaBiO6", "space_group": "R-3", "property": "orbital make-up of the electronic states", "method": {"name": "r²SCAN, with Löwdin's projections of the states", "program": "our DFT code", "known_error": "In our tests on 61 crystals, our DFT code and VASP agreed within 0.05 eV on a centre and 1 point on a share nine times in ten, but another choice of orbitals often changes a share by 10 to 60% of itself, and typically moves a centre by 0.1 eV, or by 0.3 for an early metal's d and 0.7 for a metal's p."}, "notes": ["Our DFT code projects the states on free atoms' orbitals, made orthogonal by Löwdin's method, and our own script averages over energy, so counts and shares are approximate.", "A shell's centre is the mean energy of the middle 80% of its filled states, over all its element's atoms, and its marks are the means around their 10% and 90% points. Its count includes its share of the bonds, so a formally empty shell has one too.", "What a shell has below the lowest energy that is counted, as in the 2s bands of N, O and F, is left out, so its count can be short.", "Energies are from the valence-band top, and states are counted down to −12 eV, or −17 for Ba 5p and Bi 6s. A shell may have gaps between its marks, so its centre is a mean and needn't be a level. Weight in a distant band can pull a mark far out, and the centre too.", "The shares of the highest filled and the lowest empty state are means over any states that are degenerate with them. Those within 0.3 eV can differ, since a flatter band nearby can outweigh that state.", "The rest of the states lies in shells that aren't named, such as most elements' outer s, or in no orbital, as between the atoms. Most metals' empty p shells aren't projected on, so their neighbours' counts and shares take in part of that weight.", "The empty d shell of Ba is projected on for the shares, and not for the counts.", "The d shells of Ba and La are wide enough to take in part of the neighbours' states, so their weight in the filled states can be too high.", "The f shell of La is empty in the free atom, so its count is mixed in from other states, and its weight in the filled states depends much on the projection.", "These states are calculated without spin–orbit coupling, which would split Ba 5p and Bi 6p.", "The remaining notes are on the crystal's structure and ground state.", "The gap in r²SCAN is typically 20 to 30% too narrow, by our tests."], "structure": {"cell": {"a": 6.264, "c": 15.058}, "sites": [["Ba", "6c", 0, 0, 0.2532], ["La", "3a", 0, 0, 0], ["Bi", "3b", 0, 0, 0.5], ["O", "18f", 0.0236, 0.4466, 0.2471]], "relaxed_in": "r²SCAN", "starting_structure": "a guess, made by putting other elements into another crystal's structure, and relaxing or resizing it with learned potentials"}, "values": {"filled_shells": {"Ba 5p": {"electrons_per_atom": 5.9, "centre_eV": -10.58, "lower_mark_eV": -10.7, "upper_mark_eV": -10.3}, "La 5d": {"electrons_per_atom": 1.3, "centre_eV": -1.88, "lower_mark_eV": -5.8, "upper_mark_eV": -0.8}, "La 4f": {"electrons_per_atom": 0.3, "centre_eV": -0.91, "lower_mark_eV": -3.1, "upper_mark_eV": -0.2}, "Bi 6s": {"electrons_per_atom": 1.0, "centre_eV": -7.75, "lower_mark_eV": -10.0, "upper_mark_eV": -7.5}, "Bi 6p": {"electrons_per_atom": 1.1, "centre_eV": -3.19, "lower_mark_eV": -3.6, "upper_mark_eV": -2.5}, "O 2p": {"electrons_per_atom": 5.0, "centre_eV": -1.16, "lower_mark_eV": -3.3, "upper_mark_eV": -0.2}}, "shares_within_0.3_eV_of_the_valence_band_top_percent": {"O 2p": 92, "Ba 5d": 2, "La 4f": 1, "the rest": 4}, "shares_within_0.3_eV_of_the_conduction_band_bottom_percent": {"O 2p": 45, "Bi 6s": 31, "La 5d": 13, "Ba 5d": 1, "La 4f": 1, "the rest": 8}, "shares_of_the_highest_filled_state_percent": {"O 2p": 90, "La 4f": 2, "Ba 5d": 1, "the rest": 8}, "shares_of_the_lowest_empty_state_percent": {"O 2p": 42, "Bi 6s": 32, "La 5d": 16, "Ba 5d": 2, "the rest": 8}}, "ground_state": {"method": "r²SCAN", "program": "our DFT code", "energy_above_hull_meV_per_atom": 0, "magnetic_order": "none"}, "notes_on_the_results": {"notes": ["The highest energy at which Ba 5p holds most of the states is −10.42 eV, and the next band begins 2.30 eV above that."]}, "run_times": {"this_property": ["Our DFT code, r²SCAN single point with density of states, 2 runs (10 atoms, 5×5×5 k-mesh, 11×11×11 k-mesh for the density of states): 15 to 19 s each on 16 vCPUs (AMD EPYC).", "Of these, the runs added for the analysis of the shells (methods run: r²SCAN) used 5.1 vCPU-minutes.", "Of these, the runs added for the analysis of the band edges (methods run: r²SCAN) used 4.0 vCPU-minutes.", "A calculation may also rest on runs that weren't added for it."]}}